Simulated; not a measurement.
{"series": "Wet etching by HF₂⁻, with 3 further water molecules: B(OH)₂ bound to a bridge", "what_changes": "the group that leaves", "about": "These values are gathered from the members' own records, and the series may have further members that aren't given here. A pair of members is compared in the methods that have both. The methods disagree on it if two put it in opposite orders, each by more than any stated margin, and it's otherwise too close to tell if one is within that margin. Signs are counted likewise. A percentage is null where the mean size is within the margin. Agreement between methods doesn't show that they're right.", "quantities": [{"quantity": "the free-energy barrier at 25 °C, in kJ/mol, as the largest rise from the separate reactants, their complex or an intermediate", "methods_and_checks": ["Each cluster is a free molecule, whose name gives the bond that breaks after a dash, or as atoms 1 and 2 of its SMILES, and one step's rate isn't a film's etch rate. The functionals' values are def2-TZVPD single points by PySCF 2.15.1, in SMD water unless another continuum is named, on B3LYP-D4's structures, which a learned potential proposed, and with B3LYP-D4's vibrations. Any CCSD(T) is Psi4 1.11's DLPNO, with MP2's correction to the basis limit and ωB97M-V's solvation. The separate reactants are the cluster alone, and the etchant with its waters, each at 1 mol/L but for water, which is pure. Every method's barrier is along the path whose top is the lowest found by ωB97M-V, though it may start from a minimum beside that path, and every method's highest free energy is on that same path, which needn't be the lowest by the other methods. These calculations missed their check against measurements. ωB97M-V's barriers are 13 kJ/mol (17%) off on average for molecules in water, and order 49 of 53 clearly different pairs rightly, but its differences are about as far off as the measured ones are large. Against films' etch rates it's 27 kJ/mol (30%) off for Si, Ge and their compounds, and 44 (54%) too low for metals' oxides. It orders only 24 of 35 clear pairs of films rightly, and wrongly makes nitride faster than silica in dilute HF, and Ge slower than Si in H₂O₂."], "members": [{"member": "B(OH)₂–OB(OH)₂", "note": "Associative.", "ωB97M-V": 57.0, "PBE0-D3(BJ)": 56.3, "r²SCAN-D4": 41.1, "LC-ωPBE-D3(BJ)": 62.2, "CCSD(T)": 70.0, "ωB97M-V in C-PCM": 61.7}, {"member": "B(OH)₂–OSi(OH)₃", "note": "Associative. Its record lists a doubt.", "ωB97M-V": 43.8, "PBE0-D3(BJ)": 44.5, "r²SCAN-D4": 34.2, "LC-ωPBE-D3(BJ)": 52.1, "CCSD(T)": 52.2, "ωB97M-V in C-PCM": 40.6}, {"member": "B(OH)₂–OPO(OH)₂", "note": "Associative.", "ωB97M-V": 33.1, "PBE0-D3(BJ)": 38.6, "r²SCAN-D4": 31.8, "LC-ωPBE-D3(BJ)": 34.9, "ωB97M-V in C-PCM": 35.7}, {"member": "B(OH)₂–NHSiH₃", "note": "Associative.", "ωB97M-V": 76.8, "PBE0-D3(BJ)": 78.4, "r²SCAN-D4": 68.1, "LC-ωPBE-D3(BJ)": 83.7, "CCSD(T)": 85.4, "ωB97M-V in C-PCM": 75.7}, {"member": "B(OH)₂–NHBH₂", "note": "Associative.", "ωB97M-V": 74.3, "PBE0-D3(BJ)": 72.8, "r²SCAN-D4": 62.8, "LC-ωPBE-D3(BJ)": 76.6, "CCSD(T)": 79.9, "ωB97M-V in C-PCM": 72.2}], "agreement": {"margin": 4.0, "all methods": {"on_each_member's_sign": {"agree": 5, "disagree": 0}, "on_each_pair's_order": {"agree": 8, "disagree": 0, "too_close_to_tell": 2}}, "PBE0-D3(BJ) against ωB97M-V": {"on_each_member's_sign": {"agree": 5, "disagree": 0}, "on_each_pair's_order": {"agree": 9, "disagree": 0, "too_close_to_tell": 1}, "mean_difference": 1.12, "mean_absolute_difference_as_percent_of_the_mean_size": 3.5, "mean_absolute_difference_in_changes_between_members_as_percent_of_their_mean_size": 13.8}, "r²SCAN-D4 against ωB97M-V": {"on_each_member's_sign": {"agree": 5, "disagree": 0}, "on_each_pair's_order": {"agree": 8, "disagree": 0, "too_close_to_tell": 2}, "mean_difference": -9.4, "mean_absolute_difference_as_percent_of_the_mean_size": 16.5, "mean_absolute_difference_in_changes_between_members_as_percent_of_their_mean_size": 27.1}, "LC-ωPBE-D3(BJ) against ωB97M-V": {"on_each_member's_sign": {"agree": 5, "disagree": 0}, "on_each_pair's_order": {"agree": 9, "disagree": 0, "too_close_to_tell": 1}, "mean_difference": 4.9, "mean_absolute_difference_as_percent_of_the_mean_size": 8.6, "mean_absolute_difference_in_changes_between_members_as_percent_of_their_mean_size": 14.9}, "ωB97M-V in C-PCM against ωB97M-V": {"on_each_member's_sign": {"agree": 5, "disagree": 0}, "on_each_pair's_order": {"agree": 9, "disagree": 0, "too_close_to_tell": 1}, "mean_difference": 0.18, "mean_absolute_difference_as_percent_of_the_mean_size": 4.8, "mean_absolute_difference_in_changes_between_members_as_percent_of_their_mean_size": 17.4}, "CCSD(T) against ωB97M-V": {"on_each_member's_sign": {"agree": 4, "disagree": 0}, "on_each_pair's_order": {"agree": 5, "disagree": 0, "too_close_to_tell": 1}, "mean_difference": 8.9, "mean_absolute_difference_as_percent_of_the_mean_size": 14.1, "mean_absolute_difference_in_changes_between_members_as_percent_of_their_mean_size": 19.3}}}, {"quantity": "the path's highest free energy above the separate reactants at 25 °C, in kJ/mol", "methods_and_checks": ["Each cluster is a free molecule, whose name gives the bond that breaks after a dash, or as atoms 1 and 2 of its SMILES, and one step's rate isn't a film's etch rate. The functionals' values are def2-TZVPD single points by PySCF 2.15.1, in SMD water unless another continuum is named, on B3LYP-D4's structures, which a learned potential proposed, and with B3LYP-D4's vibrations. Any CCSD(T) is Psi4 1.11's DLPNO, with MP2's correction to the basis limit and ωB97M-V's solvation. The separate reactants are the cluster alone, and the etchant with its waters, each at 1 mol/L but for water, which is pure. Every method's barrier is along the path whose top is the lowest found by ωB97M-V, though it may start from a minimum beside that path, and every method's highest free energy is on that same path, which needn't be the lowest by the other methods. These calculations missed their check against measurements. ωB97M-V's barriers are 13 kJ/mol (17%) off on average for molecules in water, and order 49 of 53 clearly different pairs rightly, but its differences are about as far off as the measured ones are large. Against films' etch rates it's 27 kJ/mol (30%) off for Si, Ge and their compounds, and 44 (54%) too low for metals' oxides. It orders only 24 of 35 clear pairs of films rightly, and wrongly makes nitride faster than silica in dilute HF, and Ge slower than Si in H₂O₂."], "members": [{"member": "B(OH)₂–OB(OH)₂", "ωB97M-V": 57.0, "PBE0-D3(BJ)": 56.3, "r²SCAN-D4": 41.1, "LC-ωPBE-D3(BJ)": 62.2, "CCSD(T)": 70.0, "ωB97M-V in C-PCM": 61.7}, {"member": "B(OH)₂–OSi(OH)₃", "ωB97M-V": 43.8, "PBE0-D3(BJ)": 44.5, "r²SCAN-D4": 33.4, "LC-ωPBE-D3(BJ)": 52.1, "CCSD(T)": 52.2, "ωB97M-V in C-PCM": 40.6}, {"member": "B(OH)₂–OPO(OH)₂", "ωB97M-V": 14.3, "PBE0-D3(BJ)": 7.6, "r²SCAN-D4": -5.2, "LC-ωPBE-D3(BJ)": 17.2, "ωB97M-V in C-PCM": 9.6}, {"member": "B(OH)₂–NHSiH₃", "ωB97M-V": 76.8, "PBE0-D3(BJ)": 78.4, "r²SCAN-D4": 68.1, "LC-ωPBE-D3(BJ)": 83.7, "CCSD(T)": 85.4, "ωB97M-V in C-PCM": 75.7}, {"member": "B(OH)₂–NHBH₂", "ωB97M-V": 74.3, "PBE0-D3(BJ)": 72.8, "r²SCAN-D4": 62.8, "LC-ωPBE-D3(BJ)": 76.6, "CCSD(T)": 79.9, "ωB97M-V in C-PCM": 72.2}], "agreement": {"margin": 4.0, "all methods": {"on_each_member's_sign": {"agree": 4, "disagree": 1}, "on_each_pair's_order": {"agree": 9, "disagree": 0, "too_close_to_tell": 1}}, "PBE0-D3(BJ) against ωB97M-V": {"on_each_member's_sign": {"agree": 5, "disagree": 0}, "on_each_pair's_order": {"agree": 9, "disagree": 0, "too_close_to_tell": 1}, "mean_difference": -1.32, "mean_absolute_difference_as_percent_of_the_mean_size": 4.2, "mean_absolute_difference_in_changes_between_members_as_percent_of_their_mean_size": 12.1}, "r²SCAN-D4 against ωB97M-V": {"on_each_member's_sign": {"agree": 4, "disagree": 1}, "on_each_pair's_order": {"agree": 9, "disagree": 0, "too_close_to_tell": 1}, "mean_difference": -13.2, "mean_absolute_difference_as_percent_of_the_mean_size": 24.8, "mean_absolute_difference_in_changes_between_members_as_percent_of_their_mean_size": 17.4}, "LC-ωPBE-D3(BJ) against ωB97M-V": {"on_each_member's_sign": {"agree": 5, "disagree": 0}, "on_each_pair's_order": {"agree": 9, "disagree": 0, "too_close_to_tell": 1}, "mean_difference": 5.12, "mean_absolute_difference_as_percent_of_the_mean_size": 9.6, "mean_absolute_difference_in_changes_between_members_as_percent_of_their_mean_size": 10.3}, "ωB97M-V in C-PCM against ωB97M-V": {"on_each_member's_sign": {"agree": 5, "disagree": 0}, "on_each_pair's_order": {"agree": 9, "disagree": 0, "too_close_to_tell": 1}, "mean_difference": -1.28, "mean_absolute_difference_as_percent_of_the_mean_size": 5.9, "mean_absolute_difference_in_changes_between_members_as_percent_of_their_mean_size": 13.4}, "CCSD(T) against ωB97M-V": {"on_each_member's_sign": {"agree": 4, "disagree": 0}, "on_each_pair's_order": {"agree": 5, "disagree": 0, "too_close_to_tell": 1}, "mean_difference": 8.9, "mean_absolute_difference_as_percent_of_the_mean_size": 14.1, "mean_absolute_difference_in_changes_between_members_as_percent_of_their_mean_size": 19.3}}}]}